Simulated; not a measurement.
{"title": "Electromigration barriers: the divacancy in IrAl", "crystal": {"formula": "IrAl", "structure": "CsCl type", "space group": "Pm-3m (221)", "note": "A pair of far-apart vacancies, one of each element, forms for about nothing in this crystal. ", "r²SCAN conventional cell's edges in Å, and its angles": [2.994, 2.994, 2.994, 90.0, 90.0, 90.0]}, "method": "Plane-wave PAW DFT in our DFT code, in a periodic cell of 108 sites, at the perfect crystal's lattice at 0 K, with no spin–orbit coupling or zero-point energy. The learned potential PET-MAD proposed the starting structures, and gives none of the values. Structures and vibrations are r²SCAN's, without spin, with 0.25 eV of Gaussian smearing and k-points about 0.25 Å⁻¹ apart. Energies are single points on an interpolated mesh that is three times as fine, extrapolated from 0.15 eV of smearing to none, each with a search for lower electronic and magnetic states at 0.35 Å⁻¹. PBEsol and RPBE take those structures, scaled to their own volumes of the crystal. The smooth cutoff's middle is 570 eV in r²SCAN and 360 eV in the others. Each energy is corrected to zero pressure, by r²SCAN's stress and bulk modulus.", "lab_check": "This method missed its lab check. The main method differed from the measured values of 12 energies of vacancies' formation and migration by 12% on average; 5 elements' activation energies of self-diffusion by 3% on average; 5 elements' diffusion coefficients at high temperatures by a factor of 6.9 on average (all too low); 7 tracers' activation energies in compounds by 27% on average (5 too high); and 4 tracers' diffusion coefficients in compounds by a factor of 110 on average (all too low). Those are in Al, Co, Cu, Mo, MoSi2, Ni2Si, Ni3Al, NiAl, TiAl and W, and we found no firm value for Ru, Rh or Ir. Only the compounds' tracers were outside our limits. Compounds were taken as exactly stoichiometric, though a slight excess of one element can move their energies by more than these misses.", "our_tests": "In r²SCAN, in five or six crystals of high symmetry, cells of over twice the size moved 24 single defects' formation energies by 2% on average (0.13 eV at most), and 10 vacancies' barriers by 2% (0.08 eV). One of those cells' 9 searches for an interstitial missed its lowest form, by 0.2 eV. Denser k-points moved such energies by under 1% on average, and prefactors by up to threefold. A second search, on another potential, repeated 20 of 20 defects' barriers, and VASP's single points differed on 13 by under 1% on average (0.04 eV at most). A search can still miss a lower form or route. ", "about": "As this defect travels it carries 1 Al atom the other way and 1 Ir atom the other way. A migration barrier is the highest saddle of the lowest route found on which the defect advances without end, over the lowest form that has the same atoms, which needn't lie on that route. How much it carries depends on its number too, so the activation energy adds its formation energy, with atoms taken from or given to the bulk. That is an effective energy at 300 °C, with the chemical potentials that the bulk's single defects set at the exact composition. Rates are from classical harmonic transition-state theory, with the forms in equilibrium with each other, and are poor for barriers under about 0.15 eV. All methods use r²SCAN's vibrations of all the free atoms, in which any mode under 1.0 THz counts as that, but for a saddle's unstable one. Diffusion is that of a walk on the listed hops. A hop with no prefactor of its own takes that of r²SCAN's limiting one, and a form with no vibrations of its own takes the entropy of r²SCAN's lowest. The walk's count of parallel paths can be threefold off. The temperatures stand for a working chip, an accelerated test and the hottest step in making its wiring, at zero pressure. The current's force isn't calculated here. Lengths are in Å, volumes in Å³, charges in e and moments in μB. Bader charges are rough, and are left out where the program found their basins unstable.", "search": {"about": "The potential tried hops of near atoms of either element into an empty site, and of two in a chain where one alone fell back. The defect had to stay within about 5 Å across, with at most three further misplaced atoms or empty sites. It sought no saddle over 7 eV. r²SCAN screened the likely hops by single points, and refined the lowest routes by climbing-image elastic bands.", "on the potential": {"forms": 115, "elastic bands": 135}, "in r²SCAN": {"single points": 12, "relaxations": 5, "elastic bands": 5}}, "effective formation energy of its lowest form, eV": {"PBEsol": 0.65}, "binding energy of form 1 against its parts far apart (Al vacancy and Ir vacancy), in eV, positive if bound": {"r²SCAN": -0.47, "PBEsol": -0.42, "RPBE": -0.38}, "supercell": [[8.9808, 8.9808, 0.0], [8.9808, 0.0, 8.9808], [8.9808, -8.9808, 0.0]], "perfect crystal, in r²SCAN": {"Al": {"mean Bader charge": 2.33, "mean Bader volume": 4.0}, "Ir": {"mean Bader charge": -2.33, "mean Bader volume": 22.9}}, "forms, with energies over each method's lowest": [{"form": 1, "energy, eV": {"r²SCAN": 0.0, "PBEsol": 0.0, "RPBE": 0.0}, "in r²SCAN": {"parts": [{"part": "Al vacancy", "neighbours": {"Ir": "1 at 2.58, 6 at 2.60, 1 at 2.62", "Al": "5 at 2.93, 1 at 3.01"}, "neighbours in the perfect cell": {"Ir": "8 at 2.59", "Al": "6 at 2.99"}, "neighbours' mean Bader charges": {"Ir": -2.2, "Al": 2.29}}, {"part": "Ir vacancy", "neighbours": {"Al": "7 at 2.44 to 2.46, 1 at 2.52", "Ir": "6 at 3.02"}, "neighbours in the perfect cell": {"Al": "8 at 2.59", "Ir": "6 at 2.99"}, "neighbours' mean Bader charges": {"Al": 2.27, "Ir": -2.85}}], "the parts' distances from each other": [4.96], "structure": {"elements, in order": "Al53Ir53", "positions": [[4.4852, -1.4304, 1.4946], [1.4826, 1.438, 1.4381], [13.4699, -7.4864, 4.4249], [13.47, -4.556, 1.4944], [7.4859, -4.4934, 1.4943], [7.4755, -1.4799, 1.4926], [7.4685, -1.4759, 4.4767], [7.4241, 1.4912, 1.4911], [7.4739, 1.494, 4.4822], [16.5458, -7.5632, 7.5612], [7.474, 4.482, 1.494], [16.4492, -4.5079, 4.4729], [16.5457, -1.4198, 1.4177], [10.4869, -4.5064, 1.4937], [10.4938, -4.509, 4.4719], [10.4744, -1.4932, 1.4934], [10.4748, -1.4953, 4.4965], [10.4137, -1.3983, 7.5825], [10.4734, 1.4932, 1.4933], [10.4745, 1.4945, 4.4964], [10.4068, 1.4199, 7.5782], [10.4745, 4.4964, 1.4947], [10.4751, 4.4909, 4.4911], [19.4752, -4.5139, 7.5045], [10.4064, 7.5785, 1.4196], [19.4752, -1.4765, 4.467], [13.4716, -4.504, 4.4768], [13.4714, -4.4895, 7.4859], [13.478, -1.4962, 1.4943], [13.4717, -1.4949, 4.4912], [13.4607, -1.4805, 7.5003], [13.4793, 1.4942, 1.4941], [13.472, 1.4941, 4.493], [13.4661, 1.4945, 7.5504], [13.4718, 4.493, 1.4942], [13.4716, 4.4908, 4.4909], [13.4704, 4.4769, 7.5003], [13.4705, 7.5003, 4.477], [22.4586, -1.4951, 7.4858], [16.4676, -4.4934, 7.4846], [16.4677, -1.4963, 4.4875], [16.4534, -1.477, 7.5038], [16.5596, 1.4107, 1.4106], [16.4668, 1.4943, 4.4874], [16.4564, 1.4927, 7.501], [16.4664, 4.4925, 4.4925], [16.4493, 4.4769, 7.5049], [16.5441, 7.559, 7.559], [19.4557, -1.4937, 7.4873], [19.4676, 1.4936, 4.4745], [19.4552, 1.4933, 7.4877], [19.4554, 4.4966, 7.4855], [22.4588, 1.4944, 7.4847], [2.9941, -2.9953, 0.0048], [3.0069, 0.0058, 0.0059], [2.9864, -0.0014, 2.9912], [2.9864, 2.9911, -0.0013], [5.9897, -5.9918, 0.0019], [5.9824, -3.001, 0.0031], [5.9845, -2.9986, 2.9879], [6.0067, -0.0099, -0.0102], [5.9879, -0.0031, 2.9948], [5.9867, 0.0042, 5.9963], [5.9878, 2.995, -0.0032], [5.9925, 2.9949, 2.9951], [5.9866, 5.9964, 0.0043], [8.9709, -5.9624, 0.0027], [8.9696, -5.9923, 2.9887], [8.9817, -2.974, 0.0007], [8.981, -2.9941, 2.9938], [8.98, -2.9919, 5.9887], [8.9912, 0.0047, 0.0048], [8.9884, 0.0047, 2.9722], [8.9806, 0.0001, 5.9611], [8.9883, 2.9722, 0.0048], [8.9887, 2.99, 2.9901], [8.9804, 2.9909, 5.9894], [8.9804, 5.9611, 0.0001], [8.9807, 5.9892, 2.991], [11.9609, -5.9934, 2.9875], [11.9775, -5.9929, 5.9959], [11.9802, -2.9872, 0.0043], [11.9777, -2.9851, 2.9879], [11.9675, -2.9861, 5.9946], [11.9628, 0.002, 0.0021], [11.9781, 0.0018, 2.9933], [11.975, 0.0046, 5.9855], [11.9778, 2.9932, 0.002], [11.9755, 2.9901, 2.9903], [11.9711, 2.9814, 5.9879], [11.9711, 5.9878, 2.9817], [11.9742, 5.9887, 5.9888], [14.9721, -5.9994, 6.0016], [14.9725, -2.9791, 2.9812], [14.9682, -2.9921, 5.9887], [14.9474, 0.0013, 0.0013], [14.9707, 0.0019, 2.9888], [14.9633, 0.0032, 5.9797], [14.9745, 2.9842, 2.9842], [14.9655, 2.9879, 5.9822], [14.9748, 5.9948, 5.9949], [17.9626, -2.9947, 5.9863], [17.9517, 0.0023, 3.0184], [17.9625, 0.0005, 6.007], [17.9618, 2.9937, 5.9868], [20.961, 0.0043, 5.9937]]}}}, {"form": 2, "energy, eV": {"r²SCAN": 0.32, "PBEsol": 0.27, "RPBE": 0.25}, "in r²SCAN": {"parts": ["Al vacancy", "Ir vacancy"], "the parts' distances from each other": [2.59]}}, {"form": 3, "energy, eV": {"r²SCAN": 1.53, "PBEsol": 1.26, "RPBE": 1.29}, "in r²SCAN": {"parts": ["Ir vacancy", "Ir vacancy", "Ir on Al's site"], "the parts' distances from each other, from an antisite's lattice site": [2.99, 2.59, 2.59], "other atoms far off any site, with that distance": [["Ir", 0.67]]}}], "hops, with energies likewise": [{"hop": 1, "from form": 2, "to form": 2, "moves": ["Al goes 2.54 Å along about ⟨010⟩, from Al's site to Al's site"], "saddle, eV": {"r²SCAN": 1.13, "PBEsol": 1.04, "RPBE": 0.97}}, {"hop": 2, "from form": 1, "to form": 2, "moves": ["Al goes 2.94 Å along about ⟨100⟩, from Al's site to Al's site"], "saddle, eV": {"r²SCAN": 2.7, "PBEsol": 2.61, "RPBE": 2.37}}, {"hop": 3, "from form": 2, "to form": 3, "moves": ["Ir goes 2.16 Å, from Ir's site to Al's site"], "saddle, eV": {"r²SCAN": 2.96, "PBEsol": 2.68, "RPBE": 2.52}, "r²SCAN Vineyard prefactor from form 1, THz": 170.0}], "directions": {"in any direction": {"the hops in one period of r²SCAN's route, each in some orientation and sense": [3, 3, 1], "limiting hop": {"r²SCAN": 3, "PBEsol": 3, "RPBE": 3}, "migration barrier, eV": {"r²SCAN": 2.96, "PBEsol": 2.68, "RPBE": 2.52, "spread": "0.45 eV, or 16% of their mean size"}, "form 1 isn't on this route, whose barrier from its own lowest form is, in eV": {"r²SCAN": 2.64, "PBEsol": 2.41, "RPBE": 2.27}, "activation energy, with its formation, eV": {"PBEsol": 3.34}, "r²SCAN migration volume": 3.0, "rates": {"r²SCAN unstable mode, i THz": 3.5, "r²SCAN Vineyard prefactor from form 1, in the fixed cell, THz": 170.0, "prefactor with thermal expansion, as used, THz": 680.0, "log10 of the passages over one such saddle each way, per second, over the number of defects in the lowest form": {"100 °C": {"r²SCAN": -25.2, "PBEsol": -21.4, "RPBE": -19.2, "spread": 6.0}, "300 °C": {"r²SCAN": -11.2, "PBEsol": -8.7, "RPBE": -7.3, "spread": 3.9}, "400 °C": {"r²SCAN": -7.4, "PBEsol": -5.2, "RPBE": -4.0, "spread": 3.4}}}, "log10 of the defect's own diffusion coefficient at 300 °C, in cm²/s": {"r²SCAN": -27.4, "PBEsol": -24.9, "RPBE": -23.4}, "limiting saddle, in r²SCAN": {"moving atoms": [{"element": "Ir", "off the straight line": 0.06, "neighbours": {"Al": "2 at 2.43, 1 at 2.51, 1 at 2.62, 2 at 2.84", "Ir": "2 at 2.73"}, "Bader charge": -2.13, "Bader volume": 26.2}], "structure": {"elements, in order": "Al53Ir53", "positions": [[4.2885, -1.3151, 1.3496], [4.4263, 1.4683, 1.4683], [13.4631, -7.4917, 4.4872], [13.4631, -4.4935, 1.489], [7.4908, -4.5028, 1.4882], [7.4766, -1.4922, 1.4881], [7.4839, -1.503, 4.4799], [7.4807, 1.4815, 1.4815], [7.4805, 1.4797, 4.4779], [16.5533, -7.5567, 7.5503], [7.4805, 4.4779, 1.4796], [16.4465, -4.4941, 4.4867], [16.5532, -1.4304, 1.4241], [10.4677, -4.5305, 1.5084], [10.4782, -4.4973, 4.4835], [10.4847, -1.4903, 1.4861], [10.4777, -1.5007, 4.4919], [10.4861, -1.2337, 7.747], [10.4848, 1.4847, 1.4847], [10.4817, 1.4876, 4.4803], [10.4047, 1.4986, 7.4655], [10.4817, 4.4803, 1.4876], [10.4873, 4.4839, 4.4839], [19.4531, -4.4785, 7.4791], [10.4046, 7.4656, 1.4986], [19.4531, -1.5017, 4.5023], [13.4465, -4.5001, 4.4807], [13.4743, -4.4952, 7.4889], [13.4859, -1.4913, 1.4864], [13.4743, -1.4918, 4.4856], [13.4024, -1.4493, 7.5314], [13.4898, 1.4867, 1.4866], [13.4735, 1.4851, 4.4938], [13.2693, 1.3497, 7.6657], [13.4735, 4.4939, 1.4851], [13.491, 4.482, 4.4819], [13.4738, 4.4824, 7.488], [13.4738, 7.488, 4.4824], [22.4667, -1.4925, 7.4883], [16.4727, -4.5007, 7.5122], [16.4727, -1.4685, 4.4801], [16.4667, -1.4947, 7.4861], [16.6638, 1.3987, 1.3987], [16.4716, 1.4883, 4.478], [16.4574, 1.4882, 7.4885], [16.4711, 4.4786, 4.4786], [16.4647, 4.48, 7.4778], [16.5717, 7.5575, 7.5575], [19.4649, -1.4911, 7.4897], [19.4485, 1.5085, 4.4503], [19.4655, 1.4861, 7.4904], [19.4585, 4.492, 7.4801], [22.4667, 1.4864, 7.4895], [2.9909, -3.0286, -0.0181], [2.2947, 0.5348, 0.5348], [2.9801, -0.0209, 3.1143], [2.98, 3.1144, -0.0209], [5.996, -5.9994, 0.0015], [5.9726, -2.9831, 0.002], [5.9798, -2.9869, 2.9774], [6.0251, -0.0178, -0.0179], [5.9759, -0.0085, 2.9724], [6.0021, -0.0042, 5.9859], [5.9759, 2.9725, -0.0086], [5.9854, 2.981, 2.981], [6.0021, 5.986, -0.0042], [8.9819, -5.9566, -0.019], [8.967, -5.9867, 2.9941], [8.984, -2.9632, 0.004], [8.9844, -2.9858, 2.9857], [8.9863, -2.9881, 5.9927], [9.0132, 0.0022, 0.0022], [8.9849, -0.0007, 2.967], [8.9824, -0.0158, 5.9524], [8.9849, 2.9671, -0.0008], [8.9796, 2.988, 2.988], [8.9716, 2.9937, 5.9676], [8.9824, 5.9524, -0.0158], [8.9716, 5.9676, 2.9936], [11.9763, -5.9887, 2.9921], [11.9726, -5.992, 6.0001], [11.9793, -2.958, -0.0001], [11.9726, -2.9806, 2.9888], [11.9657, -2.9796, 6.0012], [11.9881, -0.0066, -0.0067], [11.9789, 0.0035, 2.9577], [11.9718, -0.0181, 5.9521], [11.9789, 2.9577, 0.0034], [11.9777, 2.9864, 2.9864], [11.9794, 2.9799, 5.9857], [11.9794, 5.9857, 2.9799], [11.9797, 5.9814, 5.9814], [14.9743, -5.9979, 5.9901], [14.9743, -2.9907, 2.9829], [14.965, -2.992, 5.9888], [14.9836, -0.0014, -0.0014], [14.9768, 0.0015, 2.9814], [14.9534, 0.002, 5.9976], [14.9698, 2.9763, 2.9763], [14.9606, 2.9774, 5.9939], [14.9763, 5.9937, 5.9937], [17.9568, -2.9968, 5.984], [17.9627, -0.019, 3.0242], [17.9648, 0.0041, 6.0176], [17.9652, 2.9858, 5.995], [20.9601, 0.0, 6.0228]]}}}}, "for reference, copper's vacancy, calculated alike": {"migration barrier, eV": {"r²SCAN": 0.81, "PBEsol": 0.82, "RPBE": 0.69}, "activation energy, with its formation, eV": {"r²SCAN": 1.96, "PBEsol": 2.07, "RPBE": 1.68}}, "doubts": ["Some of these results are doubtful; see the notes after them."], "notes_on_the_results": {"doubts": ["In r²SCAN and RPBE one defect would take over 5% of the sites (stoichiometric) at some temperature up to 400 °C, so the dilute model gives no values there."]}, "run_times": ["r²SCAN relaxation of the crystal, and its stresses in each functional, in our DFT code (2 atoms): 17 s on 16 vCPUs (AMD EPYC).", "r²SCAN relaxation in our DFT code, 4 runs (106 to 108 atoms): 9 to 85 s each on 16 vCPUs (AMD EPYC).", "r²SCAN single point, with a search for lower electronic states, in our DFT code, 5 runs (106 to 108 atoms): 20 to 28 s each on one H200.", "PBEsol single point, with a search for lower electronic states, in our DFT code, 6 runs (106 to 108 atoms): 12 to 22 s each on one H200.", "RPBE single point, with a search for lower electronic states, in our DFT code, 6 runs (106 to 108 atoms): 13 to 19 s each on one H200.", "r²SCAN vibrations in our DFT code, 3 runs (106 to 108 atoms): 11 to 483 s each on one H200.", "r²SCAN vibrations in our DFT code (108 atoms): 11 s on one H100.", "search for forms and paths on a learned potential (106 atoms): 1,084 s on 16 vCPUs (AMD EPYC).", "r²SCAN single points on proposed structures in our DFT code, 2 runs (106 atoms): 174 to 179 s each on 16 vCPUs (AMD EPYC).", "r²SCAN climbing-image elastic band in our DFT code, 4 runs (106 atoms): 23 to 39 s each on one H200.", "r²SCAN climbing-image elastic band in our DFT code (106 atoms): 40 s on one H100.", "r²SCAN relaxation in our DFT code, 2 runs (106 atoms): 10 to 12 s each on one H200.", "RPBE single point, with a search for lower electronic states, in our DFT code (106 atoms): 13 s on one H100.", "r²SCAN single point, with a search for lower electronic states, in our DFT code, 2 runs (106 atoms): 26 to 27 s each on one H100.", "PBEsol single point, with a search for lower electronic states, in our DFT code (106 atoms): 21 s on one H100."]}